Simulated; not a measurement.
{"material": "amorphous Sb₁₈Ge₁₇Te₆₅", "family": "chalcogenide glasses", "design": {"Ge": 17, "As": 0, "Sb": 18, "Si": 0, "Ga": 0, "chalcogens": {"Te": 100}}, "nominal_atomic_percent": {"Sb": 18, "Ge": 17, "Te": 65.0}, "method": "One small cell of this glass, which a learned potential quenched from the melt. r²SCAN-D3 in the DFT code relaxed the atoms without spin, in a cell whose volume the potential had set, and HSE06 was run on the result. A gap lies between a cell's highest filled and lowest empty levels at Γ. The gap without tail states leaves about four orbitals per hundred atoms out of each band. The formation energy is from the elements' crystals, with no correction. The quench is many orders of magnitude faster than any real melt's, and the glass has no hydrogen or pores, so a deposited film may be denser or lighter. This composition may crystallise or unmix when it is really melted. In tests r²SCAN-D3 lowered the potential's resting cells by 20 to 75 meV/atom, so the potential's structures are approximate.", "check_against_measurements": "None of these values has been checked against measurements.", "atoms_in_the_cell": {"Ge": 13, "Sb": 14, "Te": 50}, "shows_crystalline_order": false, "formation_energy_ev_per_atom": 0.018, "r2scan_gap_ev": 0.611, "r2scan_gap_without_tail_states_ev": 0.967, "hse06_gap_ev": 0.875, "hse06_gap_without_tail_states_ev": 1.253, "relaxation": {"converged": true, "steps": 21, "energy_change_ev": -2.783, "largest_force_left_ev_per_angstrom": 0.041}, "structure_from_the_learned_potential": {"cubic_cell_side_angstrom": 13.778, "positions_angstrom": {"Ge": [[11.643, 1.461, 4.133], [1.555, 9.065, 9.075], [1.07, 9.142, 13.034], [13.541, 8.956, 7.374], [11.582, 7.67, 1.534], [9.941, 4.669, 3.084], [4.953, 8.318, 1.55], [8.451, 9.072, 3.415], [0.541, 10.564, 2.714], [9.376, 6.212, 10.352], [10.535, 3.326, 7.472], [8.996, 13.206, 11.607], [0.055, 4.392, 2.745]], "Sb": [[2.335, 0.161, 8.45], [1.955, 0.941, 3.979], [4.174, 11.557, 0.048], [4.961, 1.326, 11.666], [1.216, 3.632, 11.502], [11.16, 10.689, 0.673], [7.549, 0.512, 3.391], [6.516, 13.476, 8.102], [0.877, 3.77, 6.984], [11.034, 2.868, 11.535], [3.476, 7.998, 5.652], [6.48, 3.824, 6.505], [7.73, 9.122, 12.777], [11.224, 10.487, 10.036]], "Te": [[6.818, 5.248, 4.015], [3.543, 6.61, 2.891], [4.384, 0.321, 6.356], [2.588, 3.62, 4.7], [13.523, 7.05, 11.707], [2.322, 11.019, 4.576], [5.686, 2.57, 2.644], [11.09, 8.428, 8.105], [10.624, 7.613, 4.026], [6.833, 7.936, 5.347], [8.328, 1.366, 5.961], [8.711, 5.301, 7.427], [4.302, 5.8, 7.382], [13.584, 1.71, 2.174], [1.353, 0.966, 12.492], [4.928, 10.73, 2.682], [11.36, 12.991, 12.766], [8.996, 11.319, 5.024], [1.902, 6.651, 10.003], [3.765, 0.852, 1.539], [0.826, 10.836, 10.781], [11.987, 4.129, 4.923], [10.35, 8.102, 12.322], [7.355, 7.208, 1.223], [6.927, 7.601, 10.135], [11.45, 12.501, 7.987], [12.0, 11.735, 3.175], [2.925, 2.882, 9.167], [2.612, 4.684, 0.005], [4.537, 12.592, 10.242], [3.869, 8.76, 12.886], [8.352, 11.035, 10.241], [3.806, 9.79, 8.059], [5.254, 5.404, 10.353], [9.682, 1.149, 9.645], [1.361, 11.858, 0.569], [0.667, 7.192, 5.721], [11.708, 4.996, 0.965], [8.697, 4.314, 12.14], [13.667, 11.402, 6.446], [5.306, 4.434, 13.127], [13.546, 0.531, 10.277], [7.118, 0.269, 13.238], [6.668, 2.305, 9.579], [12.048, 4.531, 9.46], [6.806, 10.729, 6.57], [8.439, 11.115, 1.193], [0.091, 1.096, 6.552], [0.467, 8.004, 1.963], [9.69, 1.92, 2.156]]}}, "structure_relaxed_by_dft": {"cubic_cell_side_angstrom": 13.778, "positions_angstrom": {"Ge": [[11.347, 1.352, 3.922], [1.346, 9.084, 9.22], [1.075, 8.88, 13.289], [13.458, 9.057, 7.407], [11.686, 7.848, 1.77], [9.891, 5.087, 3.715], [5.147, 8.06, 1.69], [8.319, 9.013, 3.462], [0.751, 10.433, 2.922], [9.243, 6.758, 10.141], [10.451, 3.31, 7.469], [9.166, 13.296, 11.93], [13.572, 4.362, 2.728]], "Sb": [[2.413, 0.022, 8.385], [1.717, 0.984, 3.912], [4.189, 11.245, 0.018], [4.977, 1.14, 11.808], [1.256, 3.468, 11.255], [11.683, 10.788, 0.547], [7.44, 0.661, 3.047], [6.51, 13.424, 8.18], [1.465, 4.377, 7.033], [11.203, 3.506, 11.338], [3.351, 8.124, 5.721], [6.401, 3.663, 6.384], [7.832, 9.426, 13.024], [11.105, 10.738, 9.837]], "Te": [[6.524, 4.985, 3.769], [3.992, 6.075, 3.026], [4.435, 0.447, 6.438], [2.68, 3.572, 4.585], [13.337, 6.732, 12.117], [2.263, 11.124, 4.896], [5.344, 2.426, 2.266], [10.974, 8.539, 8.041], [10.638, 7.703, 4.287], [6.686, 7.933, 5.574], [8.139, 1.422, 5.719], [8.637, 5.237, 7.173], [3.987, 5.797, 7.261], [13.395, 1.683, 2.081], [0.978, 0.655, 11.804], [5.216, 10.568, 2.555], [11.576, 13.241, 12.848], [9.173, 11.351, 5.399], [1.672, 6.701, 10.328], [3.73, 0.533, 0.74], [0.979, 10.902, 10.982], [11.953, 3.92, 5.075], [10.38, 8.475, 12.185], [7.662, 7.275, 1.253], [6.662, 7.828, 10.384], [10.809, 12.49, 7.425], [12.19, 11.532, 3.287], [3.153, 2.74, 9.21], [2.714, 4.413, 13.53], [4.671, 12.454, 10.226], [3.882, 8.304, 13.161], [8.336, 11.318, 10.37], [3.612, 9.678, 8.1], [5.293, 5.441, 10.379], [9.883, 1.257, 9.903], [1.35, 11.583, 0.646], [0.474, 7.179, 5.805], [11.349, 5.114, 1.325], [8.784, 4.741, 11.883], [13.66, 11.573, 6.469], [5.446, 4.245, 12.897], [13.068, 0.784, 9.597], [7.058, 13.775, 13.403], [7.088, 2.12, 9.639], [11.917, 4.944, 9.01], [7.164, 10.29, 7.023], [8.985, 11.182, 1.235], [0.387, 1.144, 6.443], [0.64, 7.857, 2.231], [9.639, 2.01, 1.947]]}}, "run_times": ["a learned potential's quench at 0.5 K/ps in LAMMPS, 4 melts to a run, 4 runs (400 atoms): 4,497 to 5,882 s each on 4 vCPUs (AMD EPYC).", "a learned potential's quench of 6 small cells in LAMMPS (80 atoms): 298 s on 4 vCPUs (AMD EPYC).", "r²SCAN-D3 relaxation, 6 runs (77 to 80 atoms): 353 to 699 s each on 16 vCPUs (AMD EPYC, Intel Xeon).", "r²SCAN-D3 single point, 6 runs (77 to 80 atoms): 10 to 16 s each on 16 vCPUs (AMD EPYC).", "HSE06 single point, 6 runs (77 to 80 atoms): 34 to 58 s each on 16 vCPUs (AMD EPYC, Intel Xeon)."]}